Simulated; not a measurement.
{"material": "C2/c Y₂MoO₆(010) on Pbca HfO₂(010)", "family": "junctions of semiconductors and insulators", "design": {"substrate": "HfO2 Pbca", "film": "Y2MoO6", "fit": 1}, "method": "One abrupt interface between two stoichiometric slabs in vacuum, at 0 K, with the film strained to the substrate. Indices are on the axes of each space group's standard setting. Each crystal was relaxed beforehand in r²SCAN+rVV10 in VASP. The learned potential PET-MAD ranked its faces and endings, and with D3 chose the arrangement, and but for magnetic metals and some other magnets set the film's thinning and inner displacements and each slab's far face, which DFT holds as they are. r²SCAN+rVV10 in our DFT code (PAW, 480 eV, dipole correction) relaxed up to 6 Å on each side of the interface, and the same atoms of each slab alone, for up to three pairs of endings. The values are those of the pair with the highest work of separation less the cost of its two cuts, which is the potential's less what the bare slabs gain in DFT. Band edges are those of the unstrained bulk crystals in HSE06, plus any spin–orbit shift from r²SCAN in VASP, lined up by the atoms' potentials in each slab's middle, and followed to the interface along any field there.", "check_against_measurements": {"summary": "The valence offsets were compared with published measurements on 103 pairs, whatever face was measured, and the conduction offsets on 40, many of them derived from measured gaps. They were 0.91 and 0.93 eV off (root mean square). Half of the valence offsets were within 0.38 eV, but 19 missed by over 1 eV, and the worst by 3.9 eV. Sorted afterwards, those with a face that is said to be made neutral by a partly filled plane, or with a warning of a field, did no better than predicting no change, and those with a gap of over 6 eV were about 1.2 eV off. The work and the dipole are unchecked. About a fifth of the library was added after this comparison: most of its magnets, ordered alloys and semimetals, every crystal of over 24 atoms, and those with Pr, Nd or a noble gas.", "properties": {"valence offset": {"bar": "missed, with a mean error in a change of 0.92 eV, against a bar of 0.35 and 1.76 for predicting no change", "least_change_taken_as_resolved": "0.95 eV"}, "conduction offset": {"bar": "missed, with a mean error in a change of 0.70 eV, against a bar of 0.35 and 1.42 for predicting no change", "least_change_taken_as_resolved": "0.95 eV"}}}, "warnings": ["Only those faces of Y₂MoO₆ that have small cells were tried, so it may have one of lower energy.", "Nothing tests how far the two crystals would react in time, or whether this interface could be grown. Other faces, endings or oxygen contents can give very different values."], "caution": "Some of these results are doubtful; see the notes after them.", "substrate": {"formula": "HfO2", "space_group": "Pbca", "lattice_lengths_A": [5.037, 9.968, 5.214], "face": "(010)", "cells_in_the_ending": 1, "outer_planes_before_relaxing": "O₂, Hf₂ at 0.9 Å, O₂ at 1.8 Å, O₂ at 2.3 Å", "on_the_relaxed_bare_face": "each element's outermost atom lies at a depth of 0.0 Å for O and 1.0 Å for Hf", "hse06_gap_eV": 6.01, "r2scan_rvv10_gap_without_spin_orbit_coupling_eV": 4.88, "spin_orbit_coupling_included": true, "bare_ionisation_energy_eV": 8.65, "bare_electron_affinity_eV": 2.64}, "film": {"formula": "Y2MoO6", "space_group": "C2/c", "lattice_lengths_A": [16.307, 10.98, 5.335], "face": "(010)", "cells_in_the_ending": 1, "outer_planes_before_relaxing": "O, O₃ at 0.5 Å, O₂ at 0.8 Å, Y₃ at 1.4 Å (the cut goes through a plane of O₄, and leaves it partly filled, with O)", "on_the_relaxed_bare_face": "each element's outermost atom lies at a depth of 0.0 Å for O, 0.9 Å for Y and 1.2 Å for Mo", "note": "The lattice lengths are the unstrained crystal's, and the bare levels the strained film's.", "hse06_gap_eV": 3.33, "r2scan_rvv10_gap_without_spin_orbit_coupling_eV": 2.3, "spin_orbit_coupling_included": true, "bare_ionisation_energy_eV": 7.75, "bare_electron_affinity_eV": 4.42}, "fit": "1 cell of Y₂MoO₆(010) on 3 of HfO₂(010), with [001] along [001], in 78.8 Å² and 288 atoms; the film is strained by −1.6% and −3.1% in the plane and +1.8% along its normal", "values": {"valence_offset_eV": 0.54, "conduction_offset_eV": -2.14, "work_of_separation_J_per_m2": 3.18, "shortest_distance_across_A": 1.98, "interface_dipole_eV": -0.37, "alignment": "straddling (type I), with the lower conduction edge in Y₂MoO₆ and the higher valence edge in Y₂MoO₆"}, "standard_errors": {"work_of_separation_J_per_m2": 0.1, "valence_offset_eV": 0.09, "conduction_offset_eV": 0.09, "interface_dipole_eV": 0.04, "shortest_distance_across_A": 0.01}, "definitions": {"valence_offset_eV": "The film's valence edge less the substrate's.", "conduction_offset_eV": "The film's conduction edge less the substrate's.", "work_of_separation_J_per_m2": "The energy to part the interface into two relaxed slabs, with the film still strained.", "shortest_distance_across_A": "The shortest distance between an atom of the substrate and one of the film.", "interface_dipole_eV": "How far joining raises the film's levels against the substrate's, from where a common vacuum level puts them.", "standard_errors": "Rough allowances for tied endings, a field in a slab, charge in r²SCAN's bands or a semimetal's gap on the k-mesh. They aren't statistical, and leave out the method's own error."}, "search": ["the learned potential PET-MAD, with D3's dispersion, relaxed 30 placings of 2 pairs of endings, and has a work of separation of 3.17 J/m² for this one", "HfO₂ ends, before relaxing and in one cell of its face, in O₂, Hf₂ at 0.9 Å, O₂ at 1.8 Å, O₂ at 2.3 Å", "Y₂MoO₆ ends, before relaxing and in one cell of its face, in O, O₃ at 0.5 Å, O₂ at 0.8 Å, Y₃ at 1.4 Å (the cut goes through a plane of O₄, and leaves it partly filled, with O)"], "other_endings": ["in the same DFT with Y₂MoO₆ ending in O₄, O₂ at 0.4 Å, Y₃ at 1.0 Å, YMo₂ at 1.3 Å, which ranks 0.10 J/m² behind: valence offset +0.36 eV, conduction offset −2.32 eV, dipole −0.45 eV and work of separation 2.98 J/m², with a bare ionisation energy of 7.84 eV for Y₂MoO₆ and O–Hf nearest across (its joined cell's furthest atom, of O, moved 0.93 Å)", "another pair of endings ties with the first, in this ranking or in the potential's alone, so its values could have come first"], "bonding": "shortest distance across 1.98 Å (O–Hf, the film's atom first); contacts within 1.17 times their covalent radii and 0.7 Å of both atoms' shortest: O–Hf 7.6 per nm² at 1.98–2.22 Å, Y–O 10.2 per nm² at 2.24–2.37 Å", "structure": {"cell_A": [[0.0, 5.214, 0.0], [-15.111, 0.0, 0.0], [0.0, 0.0, 56.0]], "symbols": "O O Hf Hf O O O O Hf Hf O O O O Hf Hf O O O O Hf Hf O O O O Hf Hf O O O O Hf Hf O O O O Hf Hf O O O O Hf Hf O O O O Hf Hf O O O O Hf Hf O O O O Hf Hf O O O O Hf Hf O O O O Hf Hf O O O O Hf Hf O O O O Hf Hf O O O O Hf Hf O O O O Hf Hf O O O O Hf Hf O O O O Hf Hf O O O O Hf Hf O O O O Hf Hf O O O O Hf Hf O O O O Hf Hf O O O O Hf Hf O O O O O O O O Y Y Y Y Mo Mo O O O O O O O O O O O O Mo Mo Y Y Y Y O O O O O O O O O O O O Y Y Y Y Mo Mo O O O O O O O O O O O O Mo Mo Y Y Y Y O O O O O O O O O O O O Y Y Y Y Mo Mo O O O O O O O O O O O O Mo Mo Y Y Y Y O O O O O O O O O O O O Y Y Y Y Mo Mo O O O O O O O O O O O O Mo Mo Y Y Y Y O O O O O O", "substrate_atoms": 144, "positions_from_the_learned_potential_A": [[-5.5, 4.41, 7.09], [-8.02, 3.42, 7.09], [-6.38, 2.94, 8.1], [-8.9, 4.88, 8.1], [-7.59, 1.2, 8.9], [-10.11, 1.41, 8.91], [-7.52, 3.92, 9.52], [-5.0, 3.9, 9.52], [-8.8, 2.38, 10.35], [-6.28, 0.23, 10.35], [-9.44, 0.66, 11.3], [-6.92, 1.95, 11.3], [-6.9, 4.57, 12.11], [-9.42, 3.25, 12.11], [-6.27, 2.79, 13.05], [-8.79, 5.03, 13.05], [-5.05, 1.24, 13.97], [-7.57, 1.36, 13.97], [-10.06, 3.97, 14.43], [-7.54, 3.85, 14.43], [-8.84, 2.42, 15.35], [-6.33, 0.18, 15.35], [-8.22, 0.64, 16.28], [-5.7, 1.96, 16.28], [-5.7, 4.57, 17.1], [-8.22, 3.25, 17.1], [-6.33, 2.79, 18.04], [-8.84, 5.03, 18.04], [-7.54, 1.24, 18.95], [-10.06, 1.36, 18.95], [-7.57, 3.97, 19.42], [-5.05, 3.85, 19.42], [-8.79, 2.42, 20.33], [-6.27, 0.18, 20.33], [-9.42, 0.64, 21.27], [-6.91, 1.96, 21.26], [-6.92, 4.55, 22.06], [-9.44, 3.25, 22.06], [-6.24, 2.78, 23.0], [-8.78, 4.98, 23.01], [-5.05, 1.29, 23.91], [-7.55, 1.29, 23.9], [-10.07, 3.94, 24.4], [-7.55, 3.75, 24.39], [-8.86, 2.31, 25.26], [-6.38, 0.18, 25.3], [-8.16, 0.57, 26.2], [-5.39, 1.52, 26.4], [-0.46, 4.41, 7.09], [-2.98, 3.42, 7.09], [-1.35, 2.94, 8.1], [-3.86, 4.88, 8.1], [-2.55, 1.2, 8.9], [-5.07, 1.41, 8.91], [-2.48, 3.92, 9.52], [-15.07, 3.9, 9.52], [-3.77, 2.38, 10.35], [-1.25, 0.23, 10.35], [-4.4, 0.66, 11.3], [-1.88, 1.95, 11.3], [-1.86, 4.57, 12.11], [-4.38, 3.25, 12.11], [-1.23, 2.79, 13.05], [-3.75, 5.03, 13.05], [-0.01, 1.24, 13.97], [-2.53, 1.36, 13.97], [-5.02, 3.97, 14.43], [-2.51, 3.85, 14.43], [-3.81, 2.42, 15.35], [-1.29, 0.18, 15.35], [-3.18, 0.64, 16.28], [-0.66, 1.96, 16.28], [-0.66, 4.57, 17.1], [-3.18, 3.25, 17.1], [-1.29, 2.79, 18.04], [-3.81, 5.03, 18.04], [-2.51, 1.24, 18.95], [-5.02, 1.36, 18.95], [-2.53, 3.97, 19.42], [-0.01, 3.85, 19.42], [-3.75, 2.42, 20.33], [-1.23, 0.18, 20.33], [-4.39, 0.67, 21.28], [-1.88, 1.95, 21.31], [-1.87, 4.58, 22.08], [-4.38, 3.3, 22.08], [-1.25, 2.83, 23.07], [-3.73, 5.07, 23.05], [-15.1, 1.28, 24.01], [-2.53, 1.4, 24.05], [-5.06, 4.0, 24.41], [-2.49, 3.94, 24.43], [-3.85, 2.5, 25.4], [-1.25, 0.28, 25.46], [-2.74, 1.25, 26.66], [-0.29, 1.9, 26.5], [-10.54, 4.41, 7.09], [-13.05, 3.42, 7.09], [-11.42, 2.94, 8.1], [-13.94, 4.88, 8.1], [-12.63, 1.2, 8.9], [-0.03, 1.41, 8.91], [-12.55, 3.92, 9.52], [-10.04, 3.9, 9.52], [-13.84, 2.38, 10.35], [-11.32, 0.23, 10.35], [-14.48, 0.66, 11.3], [-11.96, 1.95, 11.3], [-11.94, 4.57, 12.11], [-14.46, 3.25, 12.11], [-11.3, 2.79, 13.05], [-13.82, 5.03, 13.05], [-10.09, 1.24, 13.97], [-12.6, 1.36, 13.97], [-15.1, 3.97, 14.43], [-12.58, 3.85, 14.43], [-13.88, 2.42, 15.35], [-11.36, 0.18, 15.35], [-13.25, 0.64, 16.28], [-10.74, 1.96, 16.28], [-10.74, 4.57, 17.1], [-13.25, 3.25, 17.1], [-11.36, 2.79, 18.04], [-13.88, 5.03, 18.04], [-12.58, 1.24, 18.95], [-15.1, 1.36, 18.95], [-12.6, 3.97, 19.42], [-10.09, 3.85, 19.42], [-13.82, 2.42, 20.33], [-11.3, 0.18, 20.33], [-14.47, 0.66, 21.29], [-11.94, 1.96, 21.25], [-11.96, 4.56, 22.07], [-14.47, 3.26, 22.08], [-11.32, 2.8, 23.0], [-13.85, 5.01, 23.05], [-10.07, 1.24, 23.89], [-12.57, 1.34, 23.9], [-15.09, 3.97, 24.44], [-12.57, 3.83, 24.41], [-13.82, 2.39, 25.33], [-11.36, 0.21, 25.3], [-13.11, 0.6, 26.24], [-10.52, 1.74, 26.37], [-3.52, 1.09, 48.91], [-0.55, 2.37, 48.81], [-10.72, 1.52, 48.72], [-8.22, 4.57, 48.75], [-12.78, 4.85, 48.57], [-6.41, 1.48, 48.65], [-1.71, 0.92, 47.88], [-14.27, 3.32, 47.67], [-4.54, 2.57, 47.96], [-9.36, 2.99, 47.49], [-11.7, 0.62, 47.56], [-7.17, 0.23, 47.64], [-13.01, 1.68, 46.83], [-5.78, 4.42, 47.15], [-10.84, 4.46, 46.74], [-7.98, 1.53, 46.59], [-0.58, 4.62, 46.6], [-2.92, 2.12, 46.46], [-10.59, 1.78, 46.11], [-8.18, 4.27, 46.12], [-0.21, 1.92, 45.94], [-3.29, 4.72, 45.99], [-13.34, 4.41, 45.76], [-5.34, 1.87, 45.94], [-14.47, 0.49, 45.17], [-4.06, 0.84, 45.12], [-1.72, 3.31, 45.02], [-11.84, 3.0, 44.77], [-6.69, 3.38, 44.8], [-9.25, 0.59, 44.73], [-13.28, 1.26, 44.09], [-5.27, 5.19, 44.12], [-0.5, 5.04, 43.97], [-2.9, 1.47, 43.92], [-10.66, 4.45, 43.73], [-7.87, 1.97, 43.72], [-7.87, 4.59, 43.3], [-10.65, 1.85, 43.3], [-2.91, 4.03, 43.13], [-0.49, 2.41, 43.13], [-5.25, 2.59, 42.96], [-13.26, 3.84, 42.96], [-9.26, 3.22, 42.31], [-6.7, 0.81, 42.22], [-11.82, 0.41, 42.21], [-1.7, 0.61, 42.02], [-4.03, 3.38, 41.91], [-14.47, 3.06, 41.9], [-5.22, 4.55, 41.18], [-13.29, 1.88, 41.19], [-3.28, 1.99, 41.05], [-0.11, 4.46, 41.05], [-8.14, 1.89, 40.87], [-10.37, 4.55, 40.86], [-2.81, 4.55, 40.57], [-0.59, 1.89, 40.57], [-7.67, 4.45, 40.38], [-10.83, 1.99, 40.38], [-5.73, 1.88, 40.25], [-12.78, 4.55, 40.25], [-6.92, 3.06, 39.53], [-11.59, 3.38, 39.52], [-9.25, 0.61, 39.41], [-4.26, 0.41, 39.22], [-14.25, 0.81, 39.22], [-1.7, 3.22, 39.12], [-5.7, 3.84, 38.47], [-12.81, 2.59, 38.47], [-8.05, 2.41, 38.3], [-10.46, 4.03, 38.3], [-3.09, 1.85, 38.13], [-0.31, 4.59, 38.13], [-0.31, 1.98, 37.71], [-3.09, 4.46, 37.71], [-10.47, 1.43, 37.54], [-8.05, 5.02, 37.54], [-12.81, 5.19, 37.37], [-5.7, 1.24, 37.37], [-1.7, 0.61, 36.72], [-14.25, 3.42, 36.62], [-4.26, 3.02, 36.62], [-9.25, 3.22, 36.43], [-11.59, 0.77, 36.32], [-6.92, 0.45, 36.31], [-12.78, 1.94, 35.59], [-5.73, 4.49, 35.59], [-10.84, 4.6, 35.46], [-7.67, 1.85, 35.46], [-0.59, 4.5, 35.28], [-2.81, 1.94, 35.27], [-10.37, 1.94, 34.98], [-8.14, 4.5, 34.98], [-0.12, 1.84, 34.79], [-3.28, 4.6, 34.79], [-13.29, 4.49, 34.66], [-5.22, 1.94, 34.66], [-14.47, 0.45, 33.94], [-4.03, 0.77, 33.93], [-1.7, 3.22, 33.82], [-11.82, 3.02, 33.62], [-6.7, 3.42, 33.63], [-9.26, 0.61, 33.53], [-13.26, 1.24, 32.88], [-5.26, 5.2, 32.88], [-0.49, 5.02, 32.71], [-2.91, 1.43, 32.71], [-10.65, 4.47, 32.53], [-7.88, 2.0, 32.52], [-7.86, 4.62, 32.14], [-10.64, 1.86, 32.09], [-2.93, 3.99, 31.91], [-0.51, 2.38, 31.95], [-5.26, 2.6, 31.72], [-13.26, 3.82, 31.82], [-9.25, 3.27, 31.14], [-6.71, 0.85, 31.03], [-11.82, 0.41, 31.05], [-1.72, 0.57, 30.86], [-4.03, 3.37, 30.65], [-14.46, 3.02, 30.76], [-5.21, 4.61, 29.97], [-13.33, 1.82, 30.02], [-3.29, 1.94, 29.8], [-0.14, 4.4, 29.92], [-8.13, 1.99, 29.64], [-10.38, 4.55, 29.61], [-2.79, 4.49, 29.4], [-0.6, 1.82, 29.4], [-7.72, 4.6, 29.37], [-10.93, 2.01, 29.11], [-5.7, 2.13, 29.02], [-12.82, 4.48, 29.22], [-6.98, 3.26, 28.43], [-11.61, 3.46, 28.32], [-9.28, 0.74, 28.14], [-4.28, 0.34, 28.03], [-14.31, 0.63, 28.14], [-1.79, 3.0, 27.97], [-6.1, 4.3, 27.21], [-12.96, 2.94, 27.23], [-8.27, 2.88, 27.23], [-10.71, 4.4, 27.06], [-0.63, 4.57, 27.1], [-3.56, 3.77, 26.9]], "relaxed_positions_A": [[-5.5, 4.41, 7.09], [-8.02, 3.42, 7.09], [-6.38, 2.94, 8.1], [-8.9, 4.88, 8.1], [-7.59, 1.2, 8.9], [-10.11, 1.41, 8.91], [-7.52, 3.92, 9.52], [-5.0, 3.9, 9.52], [-8.8, 2.38, 10.35], [-6.28, 0.23, 10.35], [-9.44, 0.66, 11.3], [-6.92, 1.95, 11.3], [-6.9, 4.57, 12.11], [-9.42, 3.25, 12.11], [-6.27, 2.79, 13.05], [-8.79, 5.03, 13.05], [-5.05, 1.24, 13.97], [-7.57, 1.36, 13.97], [-10.06, 3.97, 14.43], [-7.54, 3.85, 14.43], [-8.84, 2.42, 15.35], [-6.33, 0.18, 15.35], [-8.22, 0.64, 16.28], [-5.7, 1.96, 16.28], [-5.7, 4.57, 17.1], [-8.22, 3.25, 17.1], [-6.33, 2.79, 18.04], [-8.84, 5.03, 18.04], [-7.54, 1.24, 18.95], [-10.06, 1.36, 18.95], [-7.57, 3.97, 19.42], [-5.05, 3.85, 19.42], [-8.79, 2.42, 20.33], [-6.27, 0.18, 20.33], [-9.41, 0.64, 21.27], [-6.9, 1.96, 21.26], [-6.91, 4.56, 22.08], [-9.43, 3.24, 22.07], [-6.24, 2.78, 22.99], [-8.79, 4.99, 23.0], [-5.05, 1.29, 23.91], [-7.55, 1.3, 23.89], [-10.06, 3.95, 24.41], [-7.54, 3.75, 24.41], [-8.86, 2.32, 25.26], [-6.38, 0.18, 25.29], [-8.16, 0.58, 26.2], [-5.4, 1.53, 26.4], [-0.46, 4.41, 7.09], [-2.98, 3.42, 7.09], [-1.35, 2.94, 8.1], [-3.86, 4.88, 8.1], [-2.55, 1.2, 8.9], [-5.07, 1.41, 8.91], [-2.48, 3.92, 9.52], [-15.07, 3.9, 9.52], [-3.77, 2.38, 10.35], [-1.25, 0.23, 10.35], [-4.4, 0.66, 11.3], [-1.88, 1.95, 11.3], [-1.86, 4.57, 12.11], [-4.38, 3.25, 12.11], [-1.23, 2.79, 13.05], [-3.75, 5.03, 13.05], [-0.01, 1.24, 13.97], [-2.53, 1.36, 13.97], [-5.02, 3.97, 14.43], [-2.51, 3.85, 14.43], [-3.81, 2.42, 15.35], [-1.29, 0.18, 15.35], [-3.18, 0.64, 16.28], [-0.66, 1.96, 16.28], [-0.66, 4.57, 17.1], [-3.18, 3.25, 17.1], [-1.29, 2.79, 18.04], [-3.81, 5.03, 18.04], [-2.51, 1.24, 18.95], [-5.02, 1.36, 18.95], [-2.53, 3.97, 19.42], [-0.01, 3.85, 19.42], [-3.75, 2.42, 20.33], [-1.23, 0.18, 20.33], [-4.38, 0.66, 21.28], [-1.87, 1.96, 21.3], [-1.85, 4.58, 22.09], [-4.36, 3.29, 22.09], [-1.25, 2.82, 23.07], [-3.73, 5.07, 23.05], [-15.1, 1.28, 24.0], [-2.53, 1.39, 24.04], [-5.05, 4.0, 24.41], [-2.48, 3.93, 24.44], [-3.85, 2.5, 25.39], [-1.24, 0.27, 25.44], [-2.74, 1.25, 26.65], [-0.29, 1.89, 26.49], [-10.54, 4.41, 7.09], [-13.05, 3.42, 7.09], [-11.42, 2.94, 8.1], [-13.94, 4.88, 8.1], [-12.63, 1.2, 8.9], [-0.03, 1.41, 8.91], [-12.55, 3.92, 9.52], [-10.04, 3.9, 9.52], [-13.84, 2.38, 10.35], [-11.32, 0.23, 10.35], [-14.48, 0.66, 11.3], [-11.96, 1.95, 11.3], [-11.94, 4.57, 12.11], [-14.46, 3.25, 12.11], [-11.3, 2.79, 13.05], [-13.82, 5.03, 13.05], [-10.09, 1.24, 13.97], [-12.6, 1.36, 13.97], [-15.1, 3.97, 14.43], [-12.58, 3.85, 14.43], [-13.88, 2.42, 15.35], [-11.36, 0.18, 15.35], [-13.25, 0.64, 16.28], [-10.74, 1.96, 16.28], [-10.74, 4.57, 17.1], [-13.25, 3.25, 17.1], [-11.36, 2.79, 18.04], [-13.88, 5.03, 18.04], [-12.58, 1.24, 18.95], [-15.1, 1.36, 18.95], [-12.6, 3.97, 19.42], [-10.09, 3.85, 19.42], [-13.82, 2.42, 20.33], [-11.3, 0.18, 20.33], [-14.46, 0.65, 21.29], [-11.93, 1.96, 21.25], [-11.95, 4.57, 22.08], [-14.46, 3.25, 22.09], [-11.32, 2.8, 23.0], [-13.85, 5.02, 23.04], [-10.07, 1.25, 23.89], [-12.57, 1.34, 23.9], [-15.09, 3.98, 24.44], [-12.56, 3.82, 24.41], [-13.82, 2.39, 25.33], [-11.35, 0.22, 25.29], [-13.11, 0.6, 26.23], [-10.52, 1.74, 26.38], [-3.5, 1.09, 48.9], [-0.54, 2.37, 48.8], [-10.71, 1.51, 48.71], [-8.21, 4.57, 48.74], [-12.77, 4.84, 48.55], [-6.4, 1.47, 48.63], [-1.7, 0.92, 47.87], [-14.26, 3.32, 47.66], [-4.53, 2.57, 47.95], [-9.35, 2.99, 47.48], [-11.69, 0.62, 47.55], [-7.16, 0.23, 47.62], [-13.0, 1.68, 46.82], [-5.77, 4.41, 47.13], [-10.83, 4.46, 46.72], [-7.96, 1.53, 46.57], [-0.57, 4.62, 46.58], [-2.91, 2.12, 46.44], [-10.58, 1.78, 46.1], [-8.17, 4.27, 46.1], [-0.2, 1.92, 45.92], [-3.28, 4.72, 45.98], [-13.33, 4.41, 45.75], [-5.33, 1.87, 45.92], [-14.46, 0.49, 45.16], [-4.05, 0.83, 45.11], [-1.71, 3.31, 45.01], [-11.83, 3.0, 44.76], [-6.68, 3.38, 44.78], [-9.24, 0.58, 44.72], [-13.27, 1.25, 44.08], [-5.26, 5.19, 44.11], [-0.49, 5.04, 43.96], [-2.89, 1.47, 43.9], [-10.64, 4.45, 43.72], [-7.85, 1.97, 43.7], [-7.86, 4.58, 43.29], [-10.63, 1.85, 43.29], [-2.9, 4.03, 43.12], [-0.48, 2.41, 43.12], [-5.24, 2.58, 42.95], [-13.24, 3.84, 42.95], [-9.25, 3.22, 42.3], [-6.68, 0.81, 42.2], [-11.81, 0.41, 42.2], [-1.69, 0.61, 42.01], [-4.02, 3.38, 41.9], [-14.46, 3.06, 41.89], [-5.21, 4.55, 41.17], [-13.28, 1.88, 41.17], [-3.27, 1.99, 41.04], [-0.1, 4.45, 41.04], [-8.13, 1.89, 40.85], [-10.36, 4.55, 40.85], [-2.8, 4.55, 40.56], [-0.58, 1.89, 40.55], [-7.66, 4.45, 40.37], [-10.82, 1.99, 40.37], [-5.72, 1.88, 40.23], [-12.77, 4.55, 40.24], [-6.91, 3.05, 39.51], [-11.58, 3.38, 39.51], [-9.24, 0.61, 39.4], [-4.25, 0.41, 39.2], [-14.24, 0.81, 39.2], [-1.69, 3.22, 39.1], [-5.69, 3.84, 38.46], [-12.8, 2.59, 38.46], [-8.04, 2.41, 38.29], [-10.45, 4.03, 38.29], [-3.08, 1.85, 38.12], [-0.3, 4.58, 38.12], [-0.3, 1.98, 37.7], [-3.08, 4.46, 37.7], [-10.45, 1.42, 37.53], [-8.03, 5.02, 37.52], [-12.8, 5.19, 37.36], [-5.69, 1.24, 37.36], [-1.69, 0.61, 36.71], [-14.24, 3.42, 36.61], [-4.25, 3.01, 36.61], [-9.24, 3.22, 36.41], [-11.58, 0.77, 36.31], [-6.91, 0.45, 36.3], [-12.77, 1.94, 35.58], [-5.72, 4.49, 35.58], [-10.83, 4.59, 35.45], [-7.66, 1.85, 35.45], [-0.57, 4.5, 35.26], [-2.8, 1.94, 35.26], [-10.36, 1.94, 34.96], [-8.13, 4.5, 34.96], [-0.11, 1.84, 34.78], [-3.27, 4.6, 34.77], [-13.28, 4.48, 34.64], [-5.21, 1.94, 34.64], [-14.46, 0.45, 33.92], [-4.02, 0.77, 33.92], [-1.69, 3.22, 33.81], [-11.81, 3.01, 33.61], [-6.69, 3.42, 33.61], [-9.25, 0.61, 33.51], [-13.24, 1.23, 32.87], [-5.24, 5.19, 32.87], [-0.48, 5.02, 32.7], [-2.9, 1.42, 32.7], [-10.63, 4.46, 32.52], [-7.87, 2.01, 32.52], [-7.85, 4.62, 32.13], [-10.63, 1.86, 32.08], [-2.92, 3.99, 31.91], [-0.49, 2.38, 31.95], [-5.25, 2.61, 31.71], [-13.24, 3.82, 31.8], [-9.24, 3.26, 31.12], [-6.7, 0.85, 31.01], [-11.8, 0.4, 31.02], [-1.71, 0.57, 30.84], [-4.02, 3.37, 30.64], [-14.45, 3.01, 30.75], [-5.18, 4.64, 29.98], [-13.33, 1.79, 30.02], [-3.28, 1.94, 29.78], [-0.13, 4.38, 29.9], [-8.12, 1.98, 29.63], [-10.37, 4.54, 29.59], [-2.78, 4.48, 29.39], [-0.6, 1.81, 29.4], [-7.7, 4.58, 29.38], [-10.92, 2.01, 29.11], [-5.7, 2.14, 29.03], [-12.8, 4.47, 29.21], [-6.98, 3.26, 28.41], [-11.6, 3.46, 28.3], [-9.28, 0.74, 28.13], [-4.27, 0.34, 28.02], [-14.3, 0.62, 28.12], [-1.78, 2.99, 27.96], [-6.1, 4.29, 27.2], [-12.96, 2.93, 27.23], [-8.29, 2.89, 27.23], [-10.7, 4.4, 27.04], [-0.63, 4.57, 27.09], [-3.56, 3.78, 26.89]], "largest_force_eV_per_A": 0.012}, "notes_on_the_results": {"warnings": ["Y₂MoO₆'s bare levels, and so the dipole, are those of its partly filled plane, and may be far from a real surface's. So may the line-up, where the crystals hardly bond."]}, "run_times": ["structure search with the learned potential PET-MAD and D3 (288 atoms): 757 s on 16 vCPUs (AMD EPYC).", "r²SCAN+rVV10 potentials and edges of a bulk crystal in our DFT code, 2 runs (24 to 36 atoms): 12 to 29 s each on 16 vCPUs (Intel Xeon).", "HSE06 band edges of a bulk crystal in our DFT code, 2 runs (24 to 36 atoms): 14 to 25 s each on 60 vCPUs (AMD EPYC).", "r²SCAN+rVV10 relaxation of a slab in our DFT code, 5 runs (144 to 288 atoms): 257 to 2,439 s each on 16 vCPUs (Intel Xeon).", "r²SCAN+rVV10 single point of a slab in our DFT code, 5 runs (144 to 288 atoms): 94 to 683 s each on 16 vCPUs (Intel Xeon)."]}